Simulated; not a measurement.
{"series": "A film of monoclinic (P2₁/c) Hf₀.₅Zr₀.₅O₂ (001), 8 cation planes thick, at the polar bulk's lattice, between two like electrodes", "what_changes": "both electrodes", "about": "These values are gathered from the members' own records, and the series may have further members that aren't given here. A pair of members is compared in the methods that have both. The methods disagree on it if two put it in opposite orders, each by more than any stated margin, and it's otherwise too close to tell if one is within that margin. Signs are counted likewise. A percentage is null where the mean size is within the margin. Agreement between methods doesn't show that they're right.", "quantities": [{"quantity": "the mean of the two faces' electron barriers, with HSE06's band edges, in eV", "methods_and_checks": ["Each is a shorted, periodic stack at 0 K, relaxed in r²SCAN+rVV10 in VASP from one domain, with interfaces that the learned potential PET-MAD proposed. The other methods are single points on that structure. The electrodes are strained onto the film, by amounts and in cells that can differ between members. An alloy is one ordered arrangement. A stack with an electrode of pure Fe, Co or Ni has collinear spin, and any other has no spin, even if it's magnetic. A barrier is the distance from the Fermi level to the film's band edge, extrapolated to its outermost cations along the straight line of the electrostatic potential at its middle's atoms, whose slope is the field. In a polar (001) fluorite that line is fitted with a tail from each face, which falls to 31% a plane, so its field is the one that the middle would have without the faces' distortions. The values with HSE06's edges are r²SCAN+rVV10's, moved by HSE06's shift of the edge in the film's bulk, so for one bulk their changes are r²SCAN+rVV10's own. These ideal interfaces miss our marks against measured ones, which are rough, oxidised and full of defects. Our 52 barriers with HSE06's edges are a mean of 0.6 eV (28%) off, counting three that we couldn't calculate as wholly wrong, and their changes between electrodes 0.47 eV (94%), with 71% of signs right. In GaN the Fermi level always came out too near the valence band, by up to 1.2 eV. In our own tests, HSE06 in the whole stack differed from its edges alone by a mean of 0.15 eV, and by up to 0.7 (25%). An electrode twice as thick moved two stacks' barriers by up to 0.07 eV (3%), and Quantum ESPRESSO matched VASP's PBEsol barriers to a mean of 0.01 eV (under 1%). Faces of nearly the same energy can have very different barriers, and the search can miss a lower one. Between HfO₂, Hf₀.₅Zr₀.₅O₂ and ZrO₂ on one electrode, beyond the usual shift between those films, 30% of the barriers differed by over 0.25 eV (14% of their mean), and the worst by 2.5 eV, which can reverse the change on switching. So such a difference may come from the face that was found, and not from the film or electrode."], "members": [{"member": "Ir(110)", "note": "Its cell has 79 Å², with an electrode strained by up to 4%.", "HSE06's edges on r²SCAN+rVV10's line-up": 2.47}, {"member": "Mo(110)", "note": "Its cell has 79 Å², with an electrode strained by up to 3%.", "HSE06's edges on r²SCAN+rVV10's line-up": 1.46}, {"member": "N-ended TiN(111)", "note": "Its cell has 79 Å², with an electrode strained by up to 1%. The film is reconstructed at a face, which can move a barrier by several tenths of an eV. It has doubts on a distorted electrode.", "HSE06's edges on r²SCAN+rVV10's line-up": 2.29}, {"member": "Ni(001)", "note": "Its cell has 53 Å², with an electrode strained by up to 3%.", "HSE06's edges on r²SCAN+rVV10's line-up": 1.61}, {"member": "O-ended IrO₂(100)", "note": "Its cell has 79 Å², with an electrode strained by up to 5%. The film is reconstructed at a face, which can move a barrier by several tenths of an eV. It has doubts on spin.", "HSE06's edges on r²SCAN+rVV10's line-up": 2.87}, {"member": "O-ended RuO₂(100)", "note": "Its cell has 79 Å², with an electrode strained by up to 4%. The film is reconstructed at a face, which can move a barrier by several tenths of an eV. It has doubts on spin.", "HSE06's edges on r²SCAN+rVV10's line-up": 3.19}, {"member": "Pt(110)", "note": "Its cell has 79 Å², with an electrode strained by up to 6%. It has doubts on a distorted electrode.", "HSE06's edges on r²SCAN+rVV10's line-up": 2.35}, {"member": "Rh(110)", "note": "Its cell has 79 Å², with an electrode strained by up to 2%.", "HSE06's edges on r²SCAN+rVV10's line-up": 1.86}, {"member": "Ru(0001)", "note": "Its cell has 79 Å², with an electrode strained by up to 6%.", "HSE06's edges on r²SCAN+rVV10's line-up": 1.65}, {"member": "RuAl(110)", "note": "Its cell has 79 Å², with an electrode strained by up to 3%.", "HSE06's edges on r²SCAN+rVV10's line-up": 1.67}, {"member": "Si-ended CoSi₂(001)", "note": "Its cell has 26 Å², with an electrode strained by up to 5%.", "HSE06's edges on r²SCAN+rVV10's line-up": 1.16}, {"member": "Ta-ended TaN(111)", "note": "Its cell has 79 Å², with an electrode strained by up to 3%. The film is reconstructed at a face, which can move a barrier by several tenths of an eV. It has doubts on a distorted electrode and a band edge that may pin a lower method.", "HSE06's edges on r²SCAN+rVV10's line-up": 0.83}, {"member": "Ti-ended TiN(111)", "note": "Its cell has 79 Å², with an electrode strained by up to 1%. The film is reconstructed at a face, which can move a barrier by several tenths of an eV. It has doubts on spin.", "HSE06's edges on r²SCAN+rVV10's line-up": 0.91}, {"member": "W(110)", "note": "Its cell has 79 Å², with an electrode strained by up to 2%. The film is reconstructed at a face, which can move a barrier by several tenths of an eV. It has doubts on the k-mesh.", "HSE06's edges on r²SCAN+rVV10's line-up": 1.47}]}, {"quantity": "the mean of the two faces' electron barriers, in eV", "methods_and_checks": ["Each is a shorted, periodic stack at 0 K, relaxed in r²SCAN+rVV10 in VASP from one domain, with interfaces that the learned potential PET-MAD proposed. The other methods are single points on that structure. The electrodes are strained onto the film, by amounts and in cells that can differ between members. An alloy is one ordered arrangement. A stack with an electrode of pure Fe, Co or Ni has collinear spin, and any other has no spin, even if it's magnetic. A barrier is the distance from the Fermi level to the film's band edge, extrapolated to its outermost cations along the straight line of the electrostatic potential at its middle's atoms, whose slope is the field. In a polar (001) fluorite that line is fitted with a tail from each face, which falls to 31% a plane, so its field is the one that the middle would have without the faces' distortions. These ideal interfaces miss our marks against measured ones, which are rough, oxidised and full of defects. Our 52 barriers with HSE06's edges are a mean of 0.6 eV (28%) off, counting three that we couldn't calculate as wholly wrong, and their changes between electrodes 0.47 eV (94%), with 71% of signs right. In GaN the Fermi level always came out too near the valence band, by up to 1.2 eV. In our own tests, HSE06 in the whole stack differed from its edges alone by a mean of 0.15 eV, and by up to 0.7 (25%). An electrode twice as thick moved two stacks' barriers by up to 0.07 eV (3%), and Quantum ESPRESSO matched VASP's PBEsol barriers to a mean of 0.01 eV (under 1%). Faces of nearly the same energy can have very different barriers, and the search can miss a lower one. Between HfO₂, Hf₀.₅Zr₀.₅O₂ and ZrO₂ on one electrode, beyond the usual shift between those films, 30% of the barriers differed by over 0.25 eV (14% of their mean), and the worst by 2.5 eV, which can reverse the change on switching. So such a difference may come from the face that was found, and not from the film or electrode."], "members": [{"member": "Ir(110)", "note": "Its cell has 79 Å², with an electrode strained by up to 4%.", "r²SCAN+rVV10": 2.08, "PBEsol": 1.77, "LDA": 1.71, "RPBE": 1.87, "TASK": 2.54}, {"member": "Mo(110)", "note": "Its cell has 79 Å², with an electrode strained by up to 3%.", "r²SCAN+rVV10": 1.06, "PBEsol": 0.84, "LDA": 0.78, "RPBE": 0.93, "TASK": 1.41}, {"member": "N-ended TiN(111)", "note": "Its cell has 79 Å², with an electrode strained by up to 1%. The film is reconstructed at a face, which can move a barrier by several tenths of an eV. It has doubts on a distorted electrode.", "r²SCAN+rVV10": 1.9, "PBEsol": 1.64, "LDA": 1.6, "RPBE": 1.71}, {"member": "Ni(001)", "note": "Its cell has 53 Å², with an electrode strained by up to 3%.", "r²SCAN+rVV10": 1.22, "PBEsol": 1.06, "LDA": 1.02, "RPBE": 1.13}, {"member": "O-ended IrO₂(100)", "note": "Its cell has 79 Å², with an electrode strained by up to 5%. The film is reconstructed at a face, which can move a barrier by several tenths of an eV. It has doubts on spin.", "r²SCAN+rVV10": 2.48, "PBEsol": 2.03, "LDA": 1.99, "RPBE": 2.16, "TASK": 3.06}, {"member": "O-ended RuO₂(100)", "note": "Its cell has 79 Å², with an electrode strained by up to 4%. The film is reconstructed at a face, which can move a barrier by several tenths of an eV. It has doubts on spin.", "r²SCAN+rVV10": 2.8, "PBEsol": 2.35, "LDA": 2.3, "RPBE": 2.49, "TASK": 3.36}, {"member": "Pt(110)", "note": "Its cell has 79 Å², with an electrode strained by up to 6%. It has doubts on a distorted electrode.", "r²SCAN+rVV10": 1.96, "PBEsol": 1.67, "LDA": 1.62, "RPBE": 1.76, "TASK": 2.44}, {"member": "Rh(110)", "note": "Its cell has 79 Å², with an electrode strained by up to 2%.", "r²SCAN+rVV10": 1.47, "PBEsol": 1.23, "LDA": 1.18, "RPBE": 1.31, "TASK": 1.85}, {"member": "Ru(0001)", "note": "Its cell has 79 Å², with an electrode strained by up to 6%.", "r²SCAN+rVV10": 1.26, "PBEsol": 1.03, "LDA": 0.98, "RPBE": 1.13, "TASK": 1.62}, {"member": "RuAl(110)", "note": "Its cell has 79 Å², with an electrode strained by up to 3%.", "r²SCAN+rVV10": 1.28, "PBEsol": 1.05, "LDA": 0.99, "RPBE": 1.14, "TASK": 1.63}, {"member": "Si-ended CoSi₂(001)", "note": "Its cell has 26 Å², with an electrode strained by up to 5%.", "r²SCAN+rVV10": 0.76, "PBEsol": 0.57, "LDA": 0.49, "RPBE": 0.66, "TASK": 1.13}, {"member": "Ta-ended TaN(111)", "note": "Its cell has 79 Å², with an electrode strained by up to 3%. The film is reconstructed at a face, which can move a barrier by several tenths of an eV. It has doubts on a distorted electrode and a band edge that may pin a lower method.", "r²SCAN+rVV10": 0.44, "PBEsol": 0.28, "LDA": 0.25, "RPBE": 0.35, "TASK": 0.71}, {"member": "Ti-ended TiN(111)", "note": "Its cell has 79 Å², with an electrode strained by up to 1%. The film is reconstructed at a face, which can move a barrier by several tenths of an eV. It has doubts on spin.", "r²SCAN+rVV10": 0.52, "PBEsol": 0.38, "LDA": 0.36, "RPBE": 0.45, "TASK": 0.75}, {"member": "W(110)", "note": "Its cell has 79 Å², with an electrode strained by up to 2%. The film is reconstructed at a face, which can move a barrier by several tenths of an eV. It has doubts on the k-mesh.", "r²SCAN+rVV10": 1.08, "PBEsol": 0.83, "LDA": 0.77, "RPBE": 0.93, "TASK": 1.45}], "agreement": {"margin": 0.05, "all methods": {"on_each_member's_sign": {"agree": 14, "disagree": 0}, "on_each_pair's_order": {"agree": 85, "disagree": 0, "too_close_to_tell": 6}}, "PBEsol against r²SCAN+rVV10": {"on_each_member's_sign": {"agree": 14, "disagree": 0}, "on_each_pair's_order": {"agree": 86, "disagree": 0, "too_close_to_tell": 5}, "mean_difference": -0.256, "mean_absolute_difference_as_percent_of_the_mean_size": 17.6, "mean_absolute_difference_in_changes_between_members_as_percent_of_their_mean_size": 12.7}, "LDA against r²SCAN+rVV10": {"on_each_member's_sign": {"agree": 14, "disagree": 0}, "on_each_pair's_order": {"agree": 86, "disagree": 0, "too_close_to_tell": 5}, "mean_difference": -0.305, "mean_absolute_difference_as_percent_of_the_mean_size": 21.0, "mean_absolute_difference_in_changes_between_members_as_percent_of_their_mean_size": 13.2}, "RPBE against r²SCAN+rVV10": {"on_each_member's_sign": {"agree": 14, "disagree": 0}, "on_each_pair's_order": {"agree": 86, "disagree": 0, "too_close_to_tell": 5}, "mean_difference": -0.164, "mean_absolute_difference_as_percent_of_the_mean_size": 11.3, "mean_absolute_difference_in_changes_between_members_as_percent_of_their_mean_size": 10.4}, "TASK against r²SCAN+rVV10": {"on_each_member's_sign": {"agree": 12, "disagree": 0}, "on_each_pair's_order": {"agree": 63, "disagree": 0, "too_close_to_tell": 3}, "mean_difference": 0.397, "mean_absolute_difference_as_percent_of_the_mean_size": 27.7, "mean_absolute_difference_in_changes_between_members_as_percent_of_their_mean_size": 13.6}}}, {"quantity": "the energy over the polar capacitor's, in meV per formula unit", "methods_and_checks": ["Each is a shorted, periodic stack at 0 K, relaxed in r²SCAN+rVV10 in VASP from one domain, with interfaces that the learned potential PET-MAD proposed. The other methods are single points on that structure. The electrodes are strained onto the film, by amounts and in cells that can differ between members. An alloy is one ordered arrangement. A stack with an electrode of pure Fe, Co or Ni has collinear spin, and any other has no spin, even if it's magnetic. These energies have no measured values to be checked against. Faces of nearly the same energy can have very different barriers, and the search can miss a lower one. Between HfO₂, Hf₀.₅Zr₀.₅O₂ and ZrO₂ on one electrode, beyond the usual shift between those films, 30% of the barriers differed by over 0.25 eV (14% of their mean), and the worst by 2.5 eV, which can reverse the change on switching. So such a difference may come from the face that was found, and not from the film or electrode."], "members": [{"member": "Ir(110)", "note": "Its cell has 79 Å², with an electrode strained by up to 4%.", "r²SCAN+rVV10": -18.4, "PBEsol": -32.66, "LDA": -21.06, "RPBE": -70.52}, {"member": "Mo(110)", "note": "Its cell has 79 Å², with an electrode strained by up to 3%.", "r²SCAN+rVV10": -10.12, "PBEsol": -22.22, "LDA": -11.06, "RPBE": -64.17}, {"member": "N-ended TiN(111)", "note": "Its cell has 79 Å², with an electrode strained by up to 1%. The film is reconstructed at a face, which can move a barrier by several tenths of an eV. It has doubts on a distorted electrode.", "r²SCAN+rVV10": 7.52, "PBEsol": -19.37, "LDA": 29.39, "RPBE": -157.93}, {"member": "Ni(001)", "note": "Its cell has 53 Å², with an electrode strained by up to 3%.", "r²SCAN+rVV10": -42.65, "PBEsol": -65.19, "LDA": -52.0, "RPBE": -113.74}, {"member": "O-ended IrO₂(100)", "note": "Its cell has 79 Å², with an electrode strained by up to 5%. The film is reconstructed at a face, which can move a barrier by several tenths of an eV. It has doubts on spin.", "r²SCAN+rVV10": 10.25, "PBEsol": 0.41, "LDA": 14.43, "RPBE": -30.49}, {"member": "O-ended RuO₂(100)", "note": "Its cell has 79 Å², with an electrode strained by up to 4%. The film is reconstructed at a face, which can move a barrier by several tenths of an eV. It has doubts on spin.", "r²SCAN+rVV10": 9.64, "PBEsol": -2.45, "LDA": 13.84, "RPBE": -39.1}, {"member": "Pt(110)", "note": "Its cell has 79 Å², with an electrode strained by up to 6%. It has doubts on a distorted electrode.", "r²SCAN+rVV10": -22.07, "PBEsol": -39.64, "LDA": -26.41, "RPBE": -85.94}, {"member": "Rh(110)", "note": "Its cell has 79 Å², with an electrode strained by up to 2%.", "r²SCAN+rVV10": -31.3, "PBEsol": -47.88, "LDA": -30.87, "RPBE": -105.32}, {"member": "Ru(0001)", "note": "Its cell has 79 Å², with an electrode strained by up to 6%.", "r²SCAN+rVV10": -14.73, "PBEsol": -35.86, "LDA": -25.59, "RPBE": -77.37}, {"member": "RuAl(110)", "note": "Its cell has 79 Å², with an electrode strained by up to 3%.", "r²SCAN+rVV10": -21.36, "PBEsol": -38.27, "LDA": -23.42, "RPBE": -85.45}, {"member": "Si-ended CoSi₂(001)", "note": "Its cell has 26 Å², with an electrode strained by up to 5%.", "r²SCAN+rVV10": -13.82, "PBEsol": -30.07, "LDA": -19.34, "RPBE": -70.82}, {"member": "Ta-ended TaN(111)", "note": "Its cell has 79 Å², with an electrode strained by up to 3%. The film is reconstructed at a face, which can move a barrier by several tenths of an eV. It has doubts on a distorted electrode and a band edge that may pin a lower method.", "r²SCAN+rVV10": -21.54, "PBEsol": -40.84, "LDA": -42.65, "RPBE": -38.85}, {"member": "Ti-ended TiN(111)", "note": "Its cell has 79 Å², with an electrode strained by up to 1%. The film is reconstructed at a face, which can move a barrier by several tenths of an eV. It has doubts on spin.", "r²SCAN+rVV10": 17.22, "PBEsol": 0.06, "LDA": 19.41, "RPBE": -54.92}, {"member": "W(110)", "note": "Its cell has 79 Å², with an electrode strained by up to 2%. The film is reconstructed at a face, which can move a barrier by several tenths of an eV. It has doubts on the k-mesh.", "r²SCAN+rVV10": 3.68, "PBEsol": -9.81, "LDA": 1.77, "RPBE": -53.54}], "agreement": {"margin": 3.0, "all methods": {"on_each_member's_sign": {"agree": 9, "disagree": 5}, "on_each_pair's_order": {"agree": 57, "disagree": 25, "too_close_to_tell": 9}}, "PBEsol against r²SCAN+rVV10": {"on_each_member's_sign": {"agree": 9, "disagree": 2, "too_close_to_tell": 3}, "on_each_pair's_order": {"agree": 76, "disagree": 2, "too_close_to_tell": 13}, "mean_difference": -16.9, "mean_absolute_difference_as_percent_of_the_mean_size": 96.6, "mean_absolute_difference_in_changes_between_members_as_percent_of_their_mean_size": 25.5}, "LDA against r²SCAN+rVV10": {"on_each_member's_sign": {"agree": 13, "disagree": 0, "too_close_to_tell": 1}, "on_each_pair's_order": {"agree": 77, "disagree": 3, "too_close_to_tell": 11}, "mean_difference": -1.85, "mean_absolute_difference_as_percent_of_the_mean_size": 37.5, "mean_absolute_difference_in_changes_between_members_as_percent_of_their_mean_size": 49.6}, "RPBE against r²SCAN+rVV10": {"on_each_member's_sign": {"agree": 9, "disagree": 5}, "on_each_pair's_order": {"agree": 61, "disagree": 19, "too_close_to_tell": 11}, "mean_difference": -64.3, "mean_absolute_difference_as_percent_of_the_mean_size": 368.6, "mean_absolute_difference_in_changes_between_members_as_percent_of_their_mean_size": 144.6}}}]}